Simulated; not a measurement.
{"material": "Pca2₁ HfO₂(100) on P2/c ScTaO₄(010)", "family": "junctions of semiconductors and insulators", "design": {"substrate": "ScTaO4", "film": "HfO2 Pca2_1", "fit": 1}, "method": "One abrupt interface between two stoichiometric slabs in vacuum, at 0 K, with the film strained to the substrate. Indices are on the axes of each space group's standard setting. Each crystal was relaxed beforehand in r²SCAN+rVV10 in VASP. The learned potential PET-MAD ranked its faces and endings, and with D3 chose the arrangement, and but for magnetic metals and some other magnets set the film's thinning and inner displacements and each slab's far face, which DFT holds as they are. r²SCAN+rVV10 in our DFT code (PAW, 480 eV, dipole correction) relaxed up to 6 Å on each side of the interface, and the same atoms of each slab alone, for up to three pairs of endings. The values are those of the pair with the highest work of separation less the cost of its two cuts, which is the potential's less what the bare slabs gain in DFT. Band edges are those of the unstrained bulk crystals in HSE06, plus any spin–orbit shift from r²SCAN in VASP, lined up by the atoms' potentials in each slab's middle, and followed to the interface along any field there.", "check_against_measurements": {"summary": "The valence offsets were compared with published measurements on 103 pairs, whatever face was measured, and the conduction offsets on 40, many of them derived from measured gaps. They were 0.91 and 0.93 eV off (root mean square). Half of the valence offsets were within 0.38 eV, but 19 missed by over 1 eV, and the worst by 3.9 eV. Sorted afterwards, those with a face that is said to be made neutral by a partly filled plane, or with a warning of a field, did no better than predicting no change, and those with a gap of over 6 eV were about 1.2 eV off. The work and the dipole are unchecked. About a fifth of the library was added after this comparison: most of its magnets, ordered alloys and semimetals, every crystal of over 24 atoms, and those with Pr, Nd or a noble gas.", "properties": {"valence offset": {"bar": "missed, with a mean error in a change of 0.92 eV, against a bar of 0.35 and 1.76 for predicting no change", "least_change_taken_as_resolved": "0.95 eV"}, "conduction offset": {"bar": "missed, with a mean error in a change of 0.70 eV, against a bar of 0.35 and 1.42 for predicting no change", "least_change_taken_as_resolved": "0.95 eV"}}}, "warnings": ["Nothing tests how far the two crystals would react in time, or whether this interface could be grown. Other faces, endings or oxygen contents can give very different values."], "caution": "Some of these results are doubtful; see the notes after them.", "substrate": {"formula": "ScTaO4", "space_group": "P2/c", "lattice_lengths_A": [4.803, 5.675, 5.108], "face": "(010)", "cells_in_the_ending": 1, "outer_planes_before_relaxing": "O₂, Sc at 0.4 Å, Ta at 1.2 Å, O₂ at 1.6 Å", "on_the_relaxed_bare_face": "each element's outermost atom lies at a depth of 0.0 Å for O, 0.6 Å for Sc and 1.1 Å for Ta", "hse06_gap_eV": 5.79, "r2scan_rvv10_gap_without_spin_orbit_coupling_eV": 4.66, "spin_orbit_coupling_included": true, "bare_ionisation_energy_eV": 8.11, "bare_electron_affinity_eV": 2.31}, "film": {"formula": "HfO2", "space_group": "Pca2_1", "lattice_lengths_A": [5.223, 5.015, 5.037], "face": "(100)", "cells_in_the_ending": 1, "outer_planes_before_relaxing": "O, O at 0.5 Å, Hf at 1.1 Å, Hf at 1.4 Å (the cut goes through a plane of O₂, and leaves it partly filled, with O)", "on_the_relaxed_bare_face": "each element's outermost atom lies at a depth of 0.0 Å for O and 1.0 Å for Hf", "note": "The lattice lengths are the unstrained crystal's, and the bare levels the strained film's.", "hse06_gap_eV": 6.04, "r2scan_rvv10_gap_without_spin_orbit_coupling_eV": 4.95, "spin_orbit_coupling_included": true, "bare_ionisation_energy_eV": 8.89, "bare_electron_affinity_eV": 2.85}, "fit": "1 cell of HfO₂(100) on 1 of ScTaO₄(010), with [010] along [100], in 24.5 Å² and 90 atoms; the film is strained by +1.7% and −4.5% in the plane and +1.7% along its normal", "values": {"valence_offset_eV": 0.13, "conduction_offset_eV": 0.38, "work_of_separation_J_per_m2": 2.68, "shortest_distance_across_A": 2.07, "interface_dipole_eV": 0.92, "alignment": "between types I and II, as the two valence edges are nearly level"}, "standard_errors": {}, "definitions": {"valence_offset_eV": "The film's valence edge less the substrate's.", "conduction_offset_eV": "The film's conduction edge less the substrate's.", "work_of_separation_J_per_m2": "The energy to part the interface into two relaxed slabs, with the film still strained.", "shortest_distance_across_A": "The shortest distance between an atom of the substrate and one of the film.", "interface_dipole_eV": "How far joining raises the film's levels against the substrate's, from where a common vacuum level puts them."}, "search": ["the learned potential PET-MAD, with D3's dispersion, relaxed 32 placings, and has a work of separation of 2.62 J/m² for this one", "ScTaO₄ ends, before relaxing and in one cell of its face, in O₂, Sc at 0.4 Å, Ta at 1.2 Å, O₂ at 1.6 Å", "HfO₂ ends, before relaxing and in one cell of its face, in O, O at 0.5 Å, Hf at 1.1 Å, Hf at 1.4 Å (the cut goes through a plane of O₂, and leaves it partly filled, with O)"], "other_endings": [], "bonding": "shortest distance across 2.07 Å (O–Sc, the film's atom first); contacts within 1.17 times their covalent radii and 0.7 Å of both atoms' shortest: O–Sc 8.2 per nm² at 2.07–2.13 Å, Hf–O 8.2 per nm² at 2.22–2.29 Å", "structure": {"cell_A": [[4.803, 0.0, 0.0], [0.13, 5.107, 0.0], [0.0, 0.0, 53.76]], "symbols": "O O Sc Ta O O O O Ta Sc O O O O Sc Ta O O O O Ta Sc O O O O Sc Ta O O O O Ta Sc O O O O Sc Ta O O O O Ta Sc O O O O Hf Hf O O O O Hf Hf O O O O Hf Hf O O O O Hf Hf O O O O Hf Hf O O O O Hf Hf O O O O Hf Hf O O", "substrate_atoms": 48, "positions_from_the_learned_potential_A": [[1.29, 2.29, 6.6], [3.56, 0.28, 6.6], [4.89, 3.84, 7.21], [2.42, 1.28, 7.69], [1.44, 4.84, 8.23], [3.54, 2.83, 8.22], [3.47, 0.29, 9.38], [1.39, 2.27, 9.38], [2.5, 3.83, 9.84], [0.03, 1.28, 10.59], [3.74, 3.02, 10.99], [1.25, 4.64, 10.99], [1.19, 2.07, 12.27], [3.68, 0.48, 12.27], [4.9, 3.83, 12.62], [2.43, 1.28, 13.45], [1.48, 4.78, 13.86], [3.52, 2.88, 13.86], [3.46, 0.33, 15.05], [1.41, 2.23, 15.05], [2.5, 3.83, 15.46], [4.84, 1.28, 16.29], [3.75, 3.04, 16.64], [1.25, 4.62, 16.64], [1.19, 2.07, 17.94], [3.68, 0.48, 17.94], [4.9, 3.83, 18.3], [2.43, 1.28, 19.12], [1.48, 4.78, 19.53], [3.52, 2.88, 19.53], [3.46, 0.33, 20.73], [1.41, 2.23, 20.73], [2.5, 3.83, 21.14], [4.84, 1.28, 21.96], [3.75, 3.04, 22.32], [1.25, 4.62, 22.32], [1.19, 2.08, 23.59], [3.68, 0.47, 23.6], [0.1, 3.83, 23.98], [2.43, 1.28, 24.77], [1.45, 4.82, 25.23], [3.54, 2.87, 25.2], [3.45, 0.3, 26.36], [1.4, 2.27, 26.32], [2.51, 3.82, 26.82], [0.04, 1.27, 27.56], [3.76, 3.03, 27.98], [1.34, 4.68, 28.06], [1.34, 5.06, 47.16], [3.66, 2.73, 47.0], [2.4, 1.31, 46.31], [0.14, 3.92, 46.0], [3.8, 0.42, 45.33], [1.35, 2.48, 45.1], [1.4, 5.03, 44.52], [3.91, 3.04, 44.19], [0.1, 1.31, 43.6], [2.42, 3.9, 43.19], [3.29, 0.57, 42.68], [1.07, 2.57, 42.24], [1.0, 0.03, 41.9], [3.33, 3.17, 41.41], [2.34, 1.31, 40.92], [0.2, 3.88, 40.53], [3.98, 0.62, 40.02], [1.49, 2.56, 39.47], [1.43, 0.01, 39.31], [4.04, 3.18, 38.77], [0.13, 1.32, 38.25], [2.4, 3.87, 37.87], [3.27, 0.62, 37.38], [1.05, 2.58, 36.83], [0.99, 0.03, 36.65], [3.33, 3.17, 36.1], [2.34, 1.31, 35.61], [0.2, 3.88, 35.22], [3.98, 0.62, 34.71], [1.48, 2.57, 34.2], [1.42, 0.01, 33.93], [4.02, 3.15, 33.46], [0.14, 1.35, 32.94], [2.41, 3.86, 32.52], [3.35, 0.54, 32.04], [1.13, 2.54, 31.59], [1.21, 5.05, 31.09], [3.42, 3.09, 30.76], [2.45, 1.33, 30.3], [0.19, 3.81, 29.75], [3.8, 0.39, 29.19], [1.17, 2.19, 29.02]], "relaxed_positions_A": [[1.29, 2.29, 6.6], [3.56, 0.28, 6.6], [4.89, 3.84, 7.21], [2.42, 1.28, 7.69], [1.44, 4.84, 8.23], [3.54, 2.83, 8.22], [3.47, 0.29, 9.38], [1.39, 2.27, 9.38], [2.5, 3.83, 9.84], [0.03, 1.28, 10.59], [3.74, 3.02, 10.99], [1.25, 4.64, 10.99], [1.19, 2.07, 12.27], [3.68, 0.48, 12.27], [4.9, 3.83, 12.62], [2.43, 1.28, 13.45], [1.48, 4.78, 13.86], [3.52, 2.88, 13.86], [3.46, 0.33, 15.05], [1.41, 2.23, 15.05], [2.5, 3.83, 15.46], [4.84, 1.28, 16.29], [3.75, 3.04, 16.64], [1.25, 4.62, 16.64], [1.19, 2.07, 17.94], [3.68, 0.48, 17.94], [4.9, 3.83, 18.3], [2.43, 1.28, 19.12], [1.48, 4.78, 19.53], [3.52, 2.88, 19.53], [3.46, 0.33, 20.73], [1.41, 2.23, 20.73], [2.5, 3.83, 21.14], [4.84, 1.28, 21.96], [3.75, 3.04, 22.32], [1.25, 4.62, 22.32], [1.19, 2.08, 23.59], [3.68, 0.47, 23.61], [0.1, 3.83, 23.98], [2.43, 1.28, 24.77], [1.44, 4.81, 25.23], [3.54, 2.87, 25.2], [3.45, 0.31, 26.37], [1.4, 2.27, 26.33], [2.51, 3.83, 26.82], [0.04, 1.27, 27.56], [3.76, 3.04, 27.99], [1.35, 4.69, 28.08], [1.35, 5.05, 47.15], [3.66, 2.72, 46.99], [2.4, 1.3, 46.31], [0.14, 3.9, 45.99], [3.8, 0.4, 45.32], [1.35, 2.47, 45.1], [1.41, 5.02, 44.51], [3.91, 3.02, 44.19], [0.1, 1.3, 43.59], [2.43, 3.88, 43.19], [3.3, 0.56, 42.67], [1.08, 2.56, 42.24], [1.01, 0.02, 41.9], [3.34, 3.16, 41.41], [2.34, 1.3, 40.91], [0.2, 3.86, 40.53], [3.98, 0.61, 40.01], [1.5, 2.55, 39.47], [1.43, -0.0, 39.31], [4.05, 3.16, 38.77], [0.14, 1.31, 38.25], [2.41, 3.85, 37.87], [3.27, 0.6, 37.37], [1.06, 2.57, 36.83], [0.99, 0.01, 36.64], [3.34, 3.16, 36.1], [2.34, 1.3, 35.6], [0.2, 3.86, 35.22], [3.98, 0.61, 34.7], [1.49, 2.56, 34.2], [1.43, -0.0, 33.93], [4.03, 3.14, 33.46], [0.14, 1.33, 32.93], [2.42, 3.85, 32.53], [3.34, 0.54, 32.05], [1.13, 2.54, 31.6], [1.2, 5.05, 31.1], [3.42, 3.08, 30.76], [2.43, 1.33, 30.3], [0.18, 3.82, 29.75], [3.8, 0.41, 29.2], [1.17, 2.2, 29.03]], "largest_force_eV_per_A": 0.012}, "notes_on_the_results": {"warnings": ["HfO₂'s bare levels, and so the dipole, are those of its partly filled plane, and may be far from a real surface's. So may the line-up, where the crystals hardly bond."]}, "run_times": ["structure search with the learned potential PET-MAD and D3 (90 atoms): 222 s on 16 vCPUs (AMD EPYC).", "r²SCAN+rVV10 potentials and edges of a bulk crystal in our DFT code, 2 runs (12 atoms): 5 to 10 s each on 16 vCPUs (AMD EPYC, Intel Xeon).", "HSE06 band edges of a bulk crystal in our DFT code, 2 runs (12 atoms): 11 s each on 16 vCPUs (AMD EPYC).", "r²SCAN+rVV10 relaxation of a slab in our DFT code, 3 runs (42 to 90 atoms): 34 to 192 s each on 16 vCPUs (AMD EPYC).", "r²SCAN+rVV10 single point of a slab in our DFT code, 3 runs (42 to 90 atoms): 23 to 74 s each on 16 vCPUs (AMD EPYC)."]}